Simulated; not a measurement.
{"material": "Fm-3m Mg₂Ge(110) on P4₂/mnm SnO₂(110)", "family": "junctions of semiconductors and insulators", "design": {"substrate": "SnO2", "film": "Mg2Ge", "fit": 1}, "method": "One abrupt interface between two stoichiometric slabs in vacuum, at 0 K, with the film strained to the substrate. Indices are on the axes of each space group's standard setting. Each crystal was relaxed beforehand in r²SCAN+rVV10 in VASP. The learned potential PET-MAD ranked its faces and endings, and with D3 chose the arrangement, and but for magnetic metals and some other magnets set the film's thinning and inner displacements and each slab's far face, which DFT holds as they are. r²SCAN+rVV10 in our DFT code (PAW, 480 eV, dipole correction) relaxed up to 6 Å on each side of the interface, and the same atoms of each slab alone, for up to three pairs of endings. The values are those of the pair with the highest work of separation less the cost of its two cuts, which is the potential's less what the bare slabs gain in DFT. Band edges are those of the unstrained bulk crystals in HSE06, plus any spin–orbit shift from r²SCAN in VASP, lined up by the atoms' potentials in each slab's middle, and followed to the interface along any field there.", "check_against_measurements": {"summary": "The valence offsets were compared with published measurements on 103 pairs, whatever face was measured, and the conduction offsets on 40, many of them derived from measured gaps. They were 0.91 and 0.93 eV off (root mean square). Half of the valence offsets were within 0.38 eV, but 19 missed by over 1 eV, and the worst by 3.9 eV. Sorted afterwards, those with a face that is said to be made neutral by a partly filled plane, or with a warning of a field, did no better than predicting no change, and those with a gap of over 6 eV were about 1.2 eV off. The work and the dipole are unchecked. About a fifth of the library was added after this comparison: most of its magnets, ordered alloys and semimetals, every crystal of over 24 atoms, and those with Pr, Nd or a noble gas.", "properties": {"valence offset": {"bar": "missed, with a mean error in a change of 0.92 eV, against a bar of 0.35 and 1.76 for predicting no change", "least_change_taken_as_resolved": "0.95 eV"}, "conduction offset": {"bar": "missed, with a mean error in a change of 0.70 eV, against a bar of 0.35 and 1.42 for predicting no change", "least_change_taken_as_resolved": "0.95 eV"}}}, "known_limit": "Our DFT code often warns that a k-mesh, which is shifted off Γ, lacks the crystal's symmetry. For 107 bulk crystals with that warning, the HSE06 gaps were within 0.1 eV of VASP's. Its effect on the slabs is untested.", "warnings": ["Nothing tests how far the two crystals would react in time, or whether this interface could be grown. Other faces, endings or oxygen contents can give very different values."], "caution": "Some of these results are doubtful; see the notes after them.", "substrate": {"formula": "SnO2", "space_group": "P4_2/mnm", "lattice_lengths_A": [4.752, 4.752, 3.205], "face": "(110)", "cells_in_the_ending": 1, "outer_planes_before_relaxing": "O, Sn₂O₂ at 1.3 Å, O at 2.6 Å", "on_the_relaxed_bare_face": "each element's outermost atom lies at a depth of 0.0 Å for O and 1.2 Å for Sn", "hse06_gap_eV": 2.85, "r2scan_rvv10_gap_without_spin_orbit_coupling_eV": 1.75, "spin_orbit_coupling_included": true, "bare_ionisation_energy_eV": 9.12, "bare_electron_affinity_eV": 6.27}, "film": {"formula": "Mg2Ge", "space_group": "Fm-3m", "lattice_lengths_A": [6.343, 6.343, 6.343], "face": "(110)", "cells_in_the_ending": 1, "outer_planes_before_relaxing": "Mg₂Ge, Mg₂Ge at 2.2 Å", "on_the_relaxed_bare_face": "each element's outermost atom lies at a depth of 0.0 Å for Ge and 0.1 Å for Mg", "note": "The lattice lengths are the unstrained crystal's, and the bare levels the strained film's.", "hse06_gap_eV": 0.42, "r2scan_rvv10_gap_without_spin_orbit_coupling_eV": 0.39, "spin_orbit_coupling_included": true, "bare_ionisation_energy_eV": 4.12, "bare_electron_affinity_eV": 3.7}, "fit": "3 cells of Mg₂Ge(110) on 4 of SnO₂(110), with [001] along [001], in 86.1 Å² and 234 atoms; the film is strained by +1.1% and −0.1% in the plane and −0.1% along its normal", "values": {"valence_offset_eV": 3.51, "conduction_offset_eV": 1.08, "work_of_separation_J_per_m2": 1.59, "shortest_distance_across_A": 1.99, "interface_dipole_eV": -1.5, "alignment": "a broken gap (type III), with the lower conduction edge in SnO₂ and the higher valence edge in Mg₂Ge"}, "standard_errors": {"valence_offset_eV": 0.2, "conduction_offset_eV": 0.2, "interface_dipole_eV": 0.2}, "definitions": {"valence_offset_eV": "The film's valence edge less the substrate's.", "conduction_offset_eV": "The film's conduction edge less the substrate's.", "work_of_separation_J_per_m2": "The energy to part the interface into two relaxed slabs, with the film still strained.", "shortest_distance_across_A": "The shortest distance between an atom of the substrate and one of the film.", "interface_dipole_eV": "How far joining raises the film's levels against the substrate's, from where a common vacuum level puts them.", "standard_errors": "Rough allowances for tied endings, a field in a slab, charge in r²SCAN's bands or a semimetal's gap on the k-mesh. They aren't statistical, and leave out the method's own error."}, "search": ["the learned potential PET-MAD, with D3's dispersion, relaxed 32 placings, and has a work of separation of 1.73 J/m² for this one", "SnO₂ ends, before relaxing and in one cell of its face, in O, Sn₂O₂ at 1.3 Å, O at 2.6 Å", "Mg₂Ge ends, before relaxing and in one cell of its face, in Mg₂Ge, Mg₂Ge at 2.2 Å"], "other_endings": [], "bonding": "shortest distance across 1.99 Å (Ge–O, the film's atom first); contacts within 1.17 times their covalent radii and 0.7 Å of both atoms' shortest: Ge–O 1.2 per nm² at 1.99 Å, Mg–O 13.9 per nm² at 2.09–2.41 Å, Ge–Sn 2.3 per nm² at 2.66–2.83 Å", "structure": {"cell_A": [[6.41, 0.0, 0.0], [0.0, 13.441, 0.0], [0.0, 0.0, 56.0]], "symbols": "O Sn Sn O O O O Sn Sn O O O O Sn Sn O O O O Sn Sn O O O O Sn Sn O O O O Sn Sn O O O O Sn Sn O O O O Sn Sn O O O O Sn Sn O O O O Sn Sn O O O O Sn Sn O O O O Sn Sn O O O O Sn Sn O O O O Sn Sn O O O O Sn Sn O O O O Sn Sn O O O O Sn Sn O O O O Sn Sn O O O O Sn Sn O O O O Sn Sn O O O O Sn Sn O O O O Sn Sn O O O O Sn Sn O O O O Sn Sn O O O Mg Mg Ge Mg Mg Ge Mg Mg Ge Mg Mg Ge Mg Mg Ge Mg Mg Ge Mg Mg Ge Mg Mg Ge Mg Mg Ge Mg Mg Ge Mg Mg Ge Mg Mg Ge Mg Mg Ge Mg Mg Ge Mg Mg Ge Mg Mg Ge Mg Mg Ge Mg Mg Ge Mg Mg Ge Mg Mg Ge Mg Mg Ge Mg Mg Ge Mg Mg Ge Mg Mg Ge Mg Mg Ge Mg Mg Ge Mg Mg Ge Mg Mg Ge Mg Mg Ge Mg Mg Ge", "substrate_atoms": 144, "positions_from_the_learned_potential_A": [[6.41, 6.72, 7.55], [6.41, 3.36, 8.99], [1.6, 6.72, 8.72], [1.6, 2.11, 8.72], [1.6, 4.6, 8.72], [0.0, 6.72, 10.16], [6.41, 3.36, 10.98], [6.41, 13.44, 12.21], [1.6, 3.36, 12.3], [1.6, 5.4, 12.26], [1.6, 1.31, 12.26], [0.0, 3.36, 13.56], [0.0, 0.0, 14.3], [0.0, 3.36, 15.61], [1.6, 0.0, 15.61], [1.6, 2.05, 15.61], [1.6, 4.67, 15.61], [0.0, 0.0, 16.92], [0.0, 3.36, 17.66], [0.0, 0.0, 18.97], [1.6, 3.36, 18.97], [1.6, 5.41, 18.97], [1.6, 1.31, 18.97], [0.0, 3.36, 20.28], [0.0, 0.0, 21.02], [6.41, 3.35, 22.29], [1.62, 0.0, 22.29], [1.6, 2.04, 22.35], [1.59, 4.64, 22.38], [0.01, 0.09, 23.59], [0.02, 3.3, 24.41], [0.03, 0.02, 25.53], [1.51, 3.41, 25.79], [1.81, 5.37, 26.14], [1.42, 1.32, 26.26], [6.19, 3.5, 27.13], [6.41, 0.0, 7.55], [6.41, 10.08, 8.99], [1.6, 13.44, 8.72], [1.6, 8.83, 8.72], [1.6, 11.32, 8.72], [0.0, 13.44, 10.16], [6.41, 10.08, 10.98], [6.41, 6.72, 12.21], [1.6, 10.08, 12.3], [1.6, 12.12, 12.26], [1.6, 8.03, 12.26], [0.0, 10.08, 13.56], [0.0, 6.72, 14.3], [0.0, 10.08, 15.61], [1.6, 6.72, 15.61], [1.6, 8.77, 15.61], [1.6, 11.39, 15.61], [0.0, 6.72, 16.92], [0.0, 10.08, 17.66], [0.0, 6.72, 18.97], [1.6, 10.08, 18.97], [1.6, 12.13, 18.97], [1.6, 8.03, 18.97], [0.0, 10.08, 20.28], [0.0, 6.72, 21.02], [0.0, 10.08, 22.25], [1.6, 6.71, 22.34], [1.61, 8.78, 22.38], [1.6, 11.4, 22.32], [0.01, 6.62, 23.71], [0.02, 10.22, 24.29], [0.02, 6.94, 25.81], [1.61, 10.11, 25.5], [1.53, 12.14, 25.76], [1.67, 8.13, 25.33], [0.05, 10.11, 27.0], [3.2, 6.72, 7.55], [3.2, 3.36, 8.99], [4.81, 6.72, 8.72], [4.81, 2.11, 8.72], [4.81, 4.6, 8.72], [3.21, 6.72, 10.16], [3.2, 3.36, 10.98], [3.2, 13.44, 12.21], [4.81, 3.36, 12.3], [4.81, 5.4, 12.26], [4.81, 1.31, 12.26], [3.2, 3.36, 13.56], [3.2, 0.0, 14.3], [3.2, 3.36, 15.61], [4.81, 0.0, 15.61], [4.81, 2.05, 15.61], [4.81, 4.67, 15.61], [3.2, 0.0, 16.92], [3.2, 3.36, 17.66], [3.2, 0.0, 18.97], [4.81, 3.36, 18.97], [4.81, 5.41, 18.97], [4.81, 1.31, 18.97], [3.2, 3.36, 20.28], [3.2, 0.0, 21.02], [3.18, 3.35, 22.3], [4.79, 0.0, 22.3], [4.79, 2.05, 22.42], [4.8, 4.63, 22.44], [3.2, 0.06, 23.77], [3.08, 3.21, 24.45], [3.24, 13.34, 25.86], [4.75, 3.38, 25.55], [4.63, 5.35, 25.93], [4.93, 1.33, 26.06], [3.17, 3.02, 27.17], [3.2, 0.0, 7.55], [3.2, 10.08, 8.99], [4.81, 13.44, 8.72], [4.81, 8.83, 8.72], [4.81, 11.32, 8.72], [3.21, 13.44, 10.16], [3.2, 10.08, 10.98], [3.2, 6.72, 12.21], [4.81, 10.08, 12.3], [4.81, 12.12, 12.26], [4.81, 8.03, 12.26], [3.2, 10.08, 13.56], [3.2, 6.72, 14.3], [3.2, 10.08, 15.61], [4.81, 6.72, 15.61], [4.81, 8.77, 15.61], [4.81, 11.39, 15.61], [3.2, 6.72, 16.92], [3.2, 10.08, 17.66], [3.2, 6.72, 18.97], [4.81, 10.08, 18.97], [4.81, 12.13, 18.97], [4.81, 8.03, 18.97], [3.2, 10.08, 20.28], [3.2, 6.72, 21.02], [3.21, 10.09, 22.27], [4.82, 6.71, 22.35], [4.81, 8.78, 22.38], [4.81, 11.41, 22.33], [3.2, 6.59, 23.65], [3.22, 10.33, 24.31], [3.24, 6.86, 25.68], [4.83, 10.11, 25.5], [4.94, 12.14, 25.69], [4.79, 8.14, 25.28], [3.24, 10.03, 26.99], [1.61, 12.67, 48.36], [5.09, 12.67, 48.36], [0.15, 1.46, 48.45], [4.98, 1.47, 46.22], [1.72, 1.47, 46.22], [3.35, 12.67, 46.25], [1.75, 12.67, 43.96], [4.96, 12.67, 43.96], [0.15, 1.47, 43.96], [4.96, 1.47, 41.72], [1.75, 1.47, 41.72], [3.35, 12.67, 41.72], [1.75, 12.67, 39.48], [4.96, 12.67, 39.48], [0.15, 1.47, 39.48], [4.96, 1.47, 37.24], [1.75, 1.47, 37.24], [3.35, 12.67, 37.24], [1.75, 12.67, 35.0], [4.96, 12.67, 35.0], [0.15, 1.47, 35.0], [4.95, 1.46, 32.77], [1.76, 1.45, 32.77], [3.36, 12.66, 32.75], [1.73, 12.72, 30.54], [5.05, 12.74, 30.54], [0.16, 1.49, 30.51], [5.08, 1.93, 28.16], [1.95, 1.6, 28.34], [3.42, 12.87, 28.51], [1.61, 3.71, 48.36], [5.09, 3.71, 48.36], [0.15, 5.95, 48.45], [4.98, 5.95, 46.22], [1.72, 5.95, 46.22], [3.35, 3.71, 46.25], [1.75, 3.71, 43.96], [4.96, 3.71, 43.96], [0.15, 5.95, 43.96], [4.96, 5.95, 41.72], [1.75, 5.95, 41.72], [3.35, 3.71, 41.72], [1.75, 3.71, 39.48], [4.96, 3.71, 39.48], [0.15, 5.95, 39.48], [4.96, 5.95, 37.24], [1.75, 5.95, 37.24], [3.35, 3.71, 37.24], [1.75, 3.71, 35.0], [4.96, 3.71, 35.0], [0.15, 5.95, 35.0], [4.94, 5.97, 32.77], [1.74, 5.99, 32.76], [3.35, 3.72, 32.83], [1.61, 3.71, 30.74], [5.0, 3.69, 30.71], [0.11, 5.93, 30.53], [5.25, 5.38, 27.92], [1.59, 5.95, 28.17], [3.26, 4.06, 28.82], [1.61, 8.19, 48.36], [5.09, 8.19, 48.36], [0.15, 10.43, 48.45], [4.98, 10.43, 46.22], [1.72, 10.43, 46.22], [3.35, 8.19, 46.25], [1.75, 8.19, 43.96], [4.96, 8.19, 43.96], [0.15, 10.43, 43.96], [4.96, 10.43, 41.72], [1.75, 10.43, 41.72], [3.35, 8.19, 41.72], [1.75, 8.19, 39.48], [4.96, 8.19, 39.48], [0.15, 10.43, 39.48], [4.96, 10.43, 37.24], [1.75, 10.43, 37.24], [3.35, 8.19, 37.24], [1.75, 8.19, 35.0], [4.96, 8.19, 35.0], [0.15, 10.43, 35.0], [4.95, 10.41, 32.75], [1.75, 10.41, 32.74], [3.35, 8.19, 32.74], [1.74, 8.11, 30.46], [4.99, 8.1, 30.49], [0.15, 10.41, 30.56], [4.93, 10.42, 28.39], [1.7, 10.5, 28.36], [3.45, 7.77, 28.3]], "relaxed_positions_A": [[6.41, 6.72, 7.55], [6.41, 3.36, 8.99], [1.6, 6.72, 8.72], [1.6, 2.11, 8.72], [1.6, 4.6, 8.72], [0.0, 6.72, 10.16], [6.41, 3.36, 10.98], [6.41, 13.44, 12.21], [1.6, 3.36, 12.3], [1.6, 5.4, 12.26], [1.6, 1.31, 12.26], [0.0, 3.36, 13.56], [0.0, 0.0, 14.3], [0.0, 3.36, 15.61], [1.6, 0.0, 15.61], [1.6, 2.05, 15.61], [1.6, 4.67, 15.61], [0.0, 0.0, 16.92], [0.0, 3.36, 17.66], [0.0, 0.0, 18.97], [1.6, 3.36, 18.97], [1.6, 5.41, 18.97], [1.6, 1.31, 18.97], [0.0, 3.36, 20.28], [0.0, 0.0, 21.02], [6.41, 3.36, 22.31], [1.62, 0.01, 22.31], [1.6, 2.05, 22.34], [1.59, 4.65, 22.36], [0.01, 0.12, 23.6], [0.0, 3.32, 24.42], [0.01, 0.01, 25.55], [1.52, 3.4, 25.79], [1.79, 5.38, 26.14], [1.45, 1.31, 26.23], [6.21, 3.46, 27.14], [6.41, 0.0, 7.55], [6.41, 10.08, 8.99], [1.6, 13.44, 8.72], [1.6, 8.83, 8.72], [1.6, 11.32, 8.72], [0.0, 13.44, 10.16], [6.41, 10.08, 10.98], [6.41, 6.72, 12.21], [1.6, 10.08, 12.3], [1.6, 12.12, 12.26], [1.6, 8.03, 12.26], [0.0, 10.08, 13.56], [0.0, 6.72, 14.3], [0.0, 10.08, 15.61], [1.6, 6.72, 15.61], [1.6, 8.77, 15.61], [1.6, 11.39, 15.61], [0.0, 6.72, 16.92], [0.0, 10.08, 17.66], [0.0, 6.72, 18.97], [1.6, 10.08, 18.97], [1.6, 12.13, 18.97], [1.6, 8.03, 18.97], [0.0, 10.08, 20.28], [0.0, 6.72, 21.02], [0.0, 10.09, 22.26], [1.6, 6.72, 22.36], [1.61, 8.78, 22.35], [1.6, 11.41, 22.31], [0.01, 6.61, 23.72], [0.01, 10.2, 24.28], [0.02, 6.92, 25.83], [1.61, 10.11, 25.49], [1.53, 12.14, 25.7], [1.64, 8.13, 25.37], [0.03, 10.12, 27.0], [3.2, 6.72, 7.55], [3.2, 3.36, 8.99], [4.81, 6.72, 8.72], [4.81, 2.11, 8.72], [4.81, 4.6, 8.72], [3.21, 6.72, 10.16], [3.2, 3.36, 10.98], [3.2, 13.44, 12.21], [4.81, 3.36, 12.3], [4.81, 5.4, 12.26], [4.81, 1.31, 12.26], [3.2, 3.36, 13.56], [3.2, 0.0, 14.3], [3.2, 3.36, 15.61], [4.81, 0.0, 15.61], [4.81, 2.05, 15.61], [4.81, 4.67, 15.61], [3.2, 0.0, 16.92], [3.2, 3.36, 17.66], [3.2, 0.0, 18.97], [4.81, 3.36, 18.97], [4.81, 5.41, 18.97], [4.81, 1.31, 18.97], [3.2, 3.36, 20.28], [3.2, 0.0, 21.02], [3.18, 3.36, 22.32], [4.79, 0.01, 22.32], [4.79, 2.06, 22.39], [4.8, 4.65, 22.41], [3.19, 0.07, 23.77], [3.1, 3.25, 24.44], [3.23, 13.34, 25.88], [4.75, 3.38, 25.59], [4.65, 5.36, 25.96], [4.91, 1.32, 26.04], [3.18, 2.97, 27.13], [3.2, 0.0, 7.55], [3.2, 10.08, 8.99], [4.81, 13.44, 8.72], [4.81, 8.83, 8.72], [4.81, 11.32, 8.72], [3.21, 13.44, 10.16], [3.2, 10.08, 10.98], [3.2, 6.72, 12.21], [4.81, 10.08, 12.3], [4.81, 12.12, 12.26], [4.81, 8.03, 12.26], [3.2, 10.08, 13.56], [3.2, 6.72, 14.3], [3.2, 10.08, 15.61], [4.81, 6.72, 15.61], [4.81, 8.77, 15.61], [4.81, 11.39, 15.61], [3.2, 6.72, 16.92], [3.2, 10.08, 17.66], [3.2, 6.72, 18.97], [4.81, 10.08, 18.97], [4.81, 12.13, 18.97], [4.81, 8.03, 18.97], [3.2, 10.08, 20.28], [3.2, 6.72, 21.02], [3.21, 10.09, 22.27], [4.81, 6.72, 22.37], [4.81, 8.78, 22.35], [4.81, 11.41, 22.31], [3.2, 6.62, 23.68], [3.22, 10.27, 24.28], [3.24, 6.89, 25.75], [4.82, 10.12, 25.51], [4.91, 12.13, 25.62], [4.81, 8.14, 25.32], [3.21, 10.15, 26.92], [1.62, 12.65, 48.42], [5.1, 12.64, 48.42], [0.16, 1.44, 48.51], [4.99, 1.45, 46.27], [1.73, 1.45, 46.27], [3.36, 12.65, 46.31], [1.76, 12.65, 44.02], [4.97, 12.65, 44.02], [0.16, 1.45, 44.02], [4.97, 1.45, 41.78], [1.76, 1.45, 41.78], [3.36, 12.65, 41.78], [1.76, 12.65, 39.54], [4.97, 12.65, 39.54], [0.16, 1.45, 39.54], [4.97, 1.45, 37.3], [1.76, 1.45, 37.3], [3.36, 12.65, 37.3], [1.76, 12.65, 35.06], [4.97, 12.65, 35.06], [0.16, 1.45, 35.06], [4.96, 1.43, 32.83], [1.78, 1.43, 32.82], [3.37, 12.64, 32.78], [1.75, 12.7, 30.55], [5.05, 12.71, 30.55], [0.17, 1.46, 30.53], [5.07, 1.91, 28.17], [1.92, 1.61, 28.34], [3.44, 12.9, 28.5], [1.62, 3.69, 48.42], [5.1, 3.68, 48.42], [0.16, 5.92, 48.51], [4.99, 5.93, 46.27], [1.73, 5.93, 46.27], [3.36, 3.69, 46.31], [1.76, 3.69, 44.02], [4.97, 3.69, 44.02], [0.16, 5.93, 44.02], [4.97, 5.93, 41.78], [1.76, 5.93, 41.78], [3.36, 3.69, 41.78], [1.76, 3.69, 39.54], [4.97, 3.69, 39.54], [0.16, 5.93, 39.54], [4.97, 5.93, 37.3], [1.76, 5.93, 37.3], [3.36, 3.69, 37.3], [1.76, 3.69, 35.06], [4.97, 3.69, 35.06], [0.16, 5.93, 35.06], [4.94, 5.95, 32.82], [1.76, 5.96, 32.81], [3.36, 3.69, 32.88], [1.62, 3.68, 30.77], [5.01, 3.66, 30.75], [0.12, 5.89, 30.58], [5.21, 5.45, 28.01], [1.62, 5.92, 28.23], [3.27, 4.01, 28.83], [1.62, 8.17, 48.42], [5.1, 8.16, 48.42], [0.16, 10.4, 48.51], [4.99, 10.41, 46.27], [1.73, 10.41, 46.27], [3.36, 8.17, 46.31], [1.76, 8.17, 44.02], [4.97, 8.17, 44.02], [0.16, 10.41, 44.02], [4.97, 10.41, 41.78], [1.76, 10.41, 41.78], [3.36, 8.17, 41.78], [1.76, 8.17, 39.54], [4.97, 8.17, 39.54], [0.16, 10.41, 39.54], [4.97, 10.41, 37.3], [1.76, 10.41, 37.3], [3.36, 8.17, 37.3], [1.76, 8.17, 35.06], [4.97, 8.17, 35.06], [0.16, 10.41, 35.06], [4.97, 10.4, 32.8], [1.76, 10.4, 32.8], [3.36, 8.18, 32.79], [1.76, 8.09, 30.52], [5.02, 8.08, 30.56], [0.16, 10.39, 30.58], [4.9, 10.37, 28.39], [1.71, 10.45, 28.35], [3.46, 7.78, 28.43]], "largest_force_eV_per_A": 0.047}, "notes_on_the_results": {"warnings": ["The slab of SnO₂ carries a field, by which its levels are put 0.45 eV lower at the interface than in its middle. The values are less sure for that.", "In r²SCAN's narrower gaps the two crystals' bands overlap, so charge that passes between them may make the offsets too small."]}, "run_times": ["structure search with the learned potential PET-MAD and D3 (234 atoms): 900 s on 16 vCPUs (AMD EPYC).", "r²SCAN+rVV10 potentials and edges of a bulk crystal in our DFT code, 2 runs (3 to 6 atoms): 4 to 6 s each on 16 vCPUs (AMD EPYC, Intel Xeon).", "HSE06 band edges of a bulk crystal in our DFT code, 2 runs (3 to 6 atoms): 5 to 9 s each on 16 vCPUs (AMD EPYC).", "r²SCAN+rVV10 relaxation of a slab in our DFT code, 3 runs (90 to 234 atoms): 74 to 1,176 s each on 16 vCPUs (AMD EPYC).", "r²SCAN+rVV10 single point of a slab in our DFT code, 3 runs (90 to 234 atoms): 38 to 371 s each on 16 vCPUs (AMD EPYC)."]}